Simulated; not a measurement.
{"film": "amorphous In–Ga–Zn oxide (In:Ga:Zn = 1:3:2)", "defect": "one H in an oxygen vacancy", "series": "Single H atoms in oxygen vacancies in amorphous In–Ga–Zn oxide (In:Ga:Zn = 1:3:2), from site to site", "method": "Plane-wave PAW DFT in our DFT code, at the one k-point (¼, ¼, ¼) and at the film's own fixed lattice. r²SCAN found the structures, with the middle of a smooth cutoff at 330 eV in the searches and then at 540 eV. HSE06, DD-PBE0 and HISS are single points at those structures, at 510 eV. DD-PBE0 has 1/ε∞ = 0.294 of exact exchange, by the film's calculated ε∞, and HISS is a double range-separated hybrid. An even number of electrons was relaxed without spin, and then tested for a lower magnetic state in r²SCAN, but in the hybrids only at saddles with a narrow gap. \"HSE06, relaxed\" is no single point, but has each structure converged again in HSE06. At each charge DFT relaxed starting structures about the site, and for a full shell that stayed there a learned potential proposed more. The lowest form at the site was taken, which needn't be the lowest in the cell. Where hops were searched, it then settled, step by step, into any lower minimum that it reaches with its electrons kept, either over less than 0.2 eV or, if that minimum is no hop away, by a way no higher than its lowest hop. Values are for the settled form unless they say otherwise. Only forms with the H on metal were searched, and a hydroxyl beside trapped electrons may lie lower. Further electrons count as the defect's if a metal within 4.2 Å of the H has a good share of them, so their trap may be a new bond beside it. Some starts at −1 moved metals or an O by 1 to 3 Å to make room for one, and how fast such a form arises is unknown. The learned potential followed up only the first round of those starts, and only where that gave a new or lower form. A hop moves an O or H by over 1.5 Å to another site, or changes what an H is bonded to. It keeps any trapped electrons at every minimum and saddle on its way, and in r²SCAN has a barrier back of at least 0.15 eV. Its barrier is r²SCAN's highest saddle over the start, with no zero-point energy or correction for images. Where it has several, those within 0.1 eV of that one were tested too, and some lower ones, as where its prefactor is large. Its rate adds the waiting time over any of them that lengthens the wait by a quarter or more in some method. An untested one may still be the slowest. A rate is along that one way, and counts no time in any minimum but the start. A hop's end may fall further. A single hop may be undone, so these aren't the activation energies of diffusion. Climbing-image nudged elastic bands (NEBs) ran towards the likeliest neighbouring minima. A saddle was sought at each hump, and any that converged was relaxed down both sides, until saddles, or NEBs with no hump, joined the two ends, or a few rounds had run. The lowest hops found are given, with each sort of end in turn. Rates are from harmonic transition-state theory with quantum modes and no thermal expansion, times Skodje and Truhlar's tunnelling factor for a parabolic barrier. A prefactor is one saddle's rate divided by exp(−barrier/kT), so it includes the zero-point energy, which the barrier leaves out. Every method's rate has r²SCAN's prefactor, in which any other mode within 15 cm⁻¹ of zero counts as 15. The modes are the whole cell's, at the lower cutoff. Structures and charges are r²SCAN's. In, Ga and Zn count as bonded to O within 2.65, 2.35 and 2.5 Å, and to H within 2.45, 2.2 and 2.25. A bond to O is broken or made if it passes that by 0.15 Å on both sides. Coordinates are in Å from the O, the vacant site, the H or the middle of two H.", "film's_making": "The film is modelled by 8 cubic, periodic and stoichiometric cells of 168 atoms, with no surface and no hydrogen of their own. A learned potential cooled each from a melt, at 10 K/ps from 1,900 to 700 K, at no pressure. r²SCAN relaxed the cells to zero pressure, though a cube keeps a shear stress of about 1 GPa, and aged them: it put a vacancy (neutral, and +2) or a proton at each O, or a hydride beside each metal atom, relaxed, undid that and relaxed again, and kept any form that was over 0.04 eV lower with no O–O or metal–metal bond. A wider search can still find lower ones. A sputtered or ALD film isn't made so, and its structure may differ.", "known_errors": "At 34 sites r²SCAN's search was repeated with twice the effort and another seed. Of their 50 lowest barriers, 37 stayed within 0.05 eV. The rest moved by a median of 24%, and three several-fold, mostly as the defect began in another form. At the full cutoff and with opposite finite differences, 12 hops' r²SCAN prefactors moved by 0.08 of a decade (root mean square; 20%), but the harmonic approximation itself wasn't tested. Converged again in cells eight times as large, in r²SCAN at the lower cutoff, 61 barriers moved by 0.10 eV (root mean square; 12% of their mean), and most where the defect rearranges the film widely. Nine more had saddles whose filled level lay over r²SCAN's conduction edge or within 0.3 eV of it, and at least four of those ionised. Even with their electrons kept at the defect, the nine fell by 25% on average (17% in HSE06 at those structures), and two by over 75%. At the same structures, 31 r²SCAN barriers differed in VASP by 0.05 eV (root mean square; 6%). Against the RPA at the same structures, 36 barriers of defects with H were on average 12% lower in r²SCAN, and 7 to 8% in HSE06 and DD-PBE0, while HISS's scattered by 12%. For 24 of bare vacancies, the root mean square difference was 5% in HSE06 and DD-PBE0, 10% in r²SCAN and 14% in HISS.", "lab_check": "We found no measured barrier or rate that is known to be this defect's, so these values are unchecked. Models of films' anneals and transistors' drift that were built on like calculations have missed their tests against measurements.", "cell": {"atoms": "In12 Ga36 Zn24 O96", "side_Å": 12.93, "film's_density_g/cm³": 5.48}, "site": "cell 7, site 80 (In2Ga), an O that was chosen at random, apart from its cell's others", "charges": [{"charge": "+1", "start": {"vacant_O_site_in_the_perfect_film": {"its_metals_(and_how_many_O_each_has)": "Ga at 1.87 Å (4 O), In at 2.07 Å (6 O), In at 2.07 Å (5 O)", "Bader_charge_e": -1.31, "electron's_potential_energy_over_the_mean_at_O_eV": 0.33}, "hydrogen_is": "H on metal", "hydrogen": [{"nearest_O_Å": 2.841, "its_metals": "In at 1.88 Å (5 O), In at 1.95 Å (4 O)", "Bader_charge_e": -0.45}]}, "search": "36 relaxations at neighbouring places, 23 NEBs and 28 saddles", "hops": [{"hop": "from H on metal to a hydroxyl", "saddles_on_the_way": 1, "H_moves_Å": [2.01], "film's_change": {"furthest_move": "In by 0.42 Å"}, "saddle": {"its_unstable_mode_moves_most": "H", "hydrogen": [{"nearest_O_Å": 1.491, "its_metals": "In at 1.99 Å (4 O)", "Bader_charge_e": -0.05}], "atoms_within_3.5_Å_of_the_moving_H_xyz": "H 0.00 0.00 0.00; O -0.71 -0.66 1.13; In 1.08 -1.00 -1.34; Ga 0.88 -1.29 1.88; In 0.69 2.20 -0.84; O 1.78 -2.14 0.52; O -0.68 2.78 0.64; In -1.95 0.90 2.23; O -2.99 0.83 0.46; O -0.11 -2.61 -1.74; O -2.09 -0.49 -2.30; Ga -3.03 -0.52 -0.76; O 1.68 0.03 2.77; O -0.64 2.32 -2.53", "imaginary_wavenumber_cm⁻¹": 1231}, "end": {"hydrogen_is": "a hydroxyl", "hydrogen": [{"nearest_O_Å": 0.974, "next_O_Å": 2.5, "between_those_O_Å": 2.75, "nearest_O's_metals": "Ga at 1.91 Å (4 O), In at 2.30 Å (6 O), In at 2.36 Å (5 O)", "Bader_charge_e": 0.56}], "trapped_electrons": {"of_the_highest_filled_level": "In with 4 O has 20% (and gains 0.73 e), In with 4 O has 14% (and gains 0.43 e)", "closest_of_those_metals": "In–In at 2.99 Å, against 3.80 in the perfect film"}}, "end_over_the_start_eV": {"r²SCAN": 0.04, "HSE06": -0.09, "DD-PBE0": -0.07, "HISS": -0.01, "HSE06, relaxed": -0.09}, "barrier_eV": {"r²SCAN": 1.04, "HSE06": 1.08, "DD-PBE0": 1.15, "HISS": 1.31, "HSE06, relaxed": 1.08}, "barrier's_range_across_methods": {"eV": 0.27, "percent_of_their_mean": 24}, "zero-point_change_eV": -0.09, "rates": {"100 °C": {"prefactor_THz": 1300.0, "log10_of_the_rate_per_second": {"r²SCAN": 1.1, "HSE06": 0.5, "DD-PBE0": -0.4, "HISS": -2.6, "HSE06, relaxed": 0.5}, "range_in_decades": 3.6, "H's_rate_over_D's": 3.4}, "250 °C": {"prefactor_THz": 440.0, "log10_of_the_rate_per_second": {"r²SCAN": 4.6, "HSE06": 4.2, "DD-PBE0": 3.6, "HISS": 2.0, "HSE06, relaxed": 4.2}, "range_in_decades": 2.6, "H's_rate_over_D's": 2.1}, "400 °C": {"prefactor_THz": 290.0, "log10_of_the_rate_per_second": {"r²SCAN": 6.7, "HSE06": 6.4, "DD-PBE0": 5.9, "HISS": 4.7, "HSE06, relaxed": 6.4}, "range_in_decades": 2.0, "H's_rate_over_D's": 1.7}}}, {"hop": "from H on metal to a hydroxyl", "saddles_on_the_way": 1, "H_moves_Å": [2.75], "film's_change": {"furthest_move": "Ga by 0.60 Å", "move_over_0.5_Å": "1 Ga", "bonds_broken": "1 Ga–O and 1 Zn–O", "bonds_made": "1 Ga–O and 1 Zn–O"}, "saddle": {"its_unstable_mode_moves_most": "H", "hydrogen": [{"nearest_O_Å": 1.567, "its_metals": "In at 2.14 Å (4 O)", "Bader_charge_e": 0.0}], "atoms_within_3.5_Å_of_the_moving_H_xyz": "H 0.00 0.00 0.00; O 1.39 0.60 0.41; In -1.06 -1.59 -0.97; In -1.63 1.69 -0.81; Zn 2.03 -0.63 -1.30; O -0.02 1.59 -2.12; O -0.41 2.79 0.63; O 0.69 -1.65 -2.29; Ga 2.58 -0.42 1.44; O -0.53 -2.84 0.83; Ga 1.44 2.65 0.68; O -0.82 -0.66 3.00; O 2.66 -1.81 0.21; Ga -1.60 -1.99 2.08; Zn -0.11 0.14 -3.40", "imaginary_wavenumber_cm⁻¹": 1269}, "end": {"hydrogen_is": "a hydroxyl", "hydrogen": [{"nearest_O_Å": 0.974, "next_O_Å": 2.37, "between_those_O_Å": 3.25, "nearest_O's_metals": "Ga at 1.87 Å (4 O), Zn at 2.26 Å (4 O)", "Bader_charge_e": 0.59}], "trapped_electrons": {"of_the_highest_filled_level": "In with 4 O has 23% (and gains 0.70 e), In with 4 O has 16% (and gains 0.44 e)", "closest_of_those_metals": "In–In at 2.94 Å, against 3.80 in the perfect film"}}, "end_over_the_start_eV": {"r²SCAN": -0.48, "HSE06": -0.61, "DD-PBE0": -0.58, "HISS": -0.5, "HSE06, relaxed": -0.62}, "barrier_eV": {"r²SCAN": 1.48, "HSE06": 1.54, "DD-PBE0": 1.62, "HISS": 1.82, "HSE06, relaxed": 1.54}, "barrier's_range_across_methods": {"eV": 0.34, "percent_of_their_mean": 21}, "zero-point_change_eV": -0.1, "rates": {"100 °C": {"prefactor_THz": 8300.0, "log10_of_the_rate_per_second": {"r²SCAN": -4.1, "HSE06": -4.9, "DD-PBE0": -6.0, "HISS": -8.7, "HSE06, relaxed": -4.8}, "range_in_decades": 4.6, "H's_rate_over_D's": 4.0}, "250 °C": {"prefactor_THz": 2500.0, "log10_of_the_rate_per_second": {"r²SCAN": 1.1, "HSE06": 0.5, "DD-PBE0": -0.3, "HISS": -2.2, "HSE06, relaxed": 0.6}, "range_in_decades": 3.3, "H's_rate_over_D's": 2.2}, "400 °C": {"prefactor_THz": 1600.0, "log10_of_the_rate_per_second": {"r²SCAN": 4.1, "HSE06": 3.6, "DD-PBE0": 3.0, "HISS": 1.6, "HSE06, relaxed": 3.7}, "range_in_decades": 2.6, "H's_rate_over_D's": 1.8}}, "notes": ["Its prefactor is unusually large, as the modes are much softer at the saddle. The harmonic rate may be too high."]}, {"hop": "H moves among the metals", "saddles_on_the_way": 1, "H_moves_Å": [4.1], "film's_change": {"furthest_move": "In by 0.86 Å", "move_over_0.5_Å": "2 In and 2 O", "bonds_made": "2 In–O"}, "saddle": {"its_unstable_mode_moves_most": "H", "hydrogen": [{"nearest_O_Å": 2.326, "its_metals": "In at 1.76 Å (5 O)", "Bader_charge_e": -0.34}], "atoms_within_3.5_Å_of_the_moving_H_xyz": "H 0.00 0.00 0.00; In -1.50 0.40 -0.83; O -1.78 -0.43 1.43; Ga -0.73 -1.90 1.27; O 0.33 1.28 -2.00; O 2.18 0.92 0.85; Zn 1.45 2.10 -0.63; O 1.07 -1.95 1.64; Ga 2.49 -0.74 1.51; O -1.13 -2.77 -0.34; Ga 0.45 -0.31 -3.01; O -1.32 -0.86 -2.67; O 1.30 -1.83 -2.45", "imaginary_wavenumber_cm⁻¹": 300}, "end": {"hydrogen_is": "H on metal", "hydrogen": [{"nearest_O_Å": 2.365, "its_metals": "Ga at 1.69 Å (4 O), In at 2.09 Å (5 O)", "Bader_charge_e": -0.49}]}, "end_over_the_start_eV": {"r²SCAN": 1.85, "HSE06": 2.0, "DD-PBE0": 2.06, "HISS": 2.32, "HSE06, relaxed": 1.99}, "barrier_eV": {"r²SCAN": 2.33, "HSE06": 2.4, "DD-PBE0": 2.44, "HISS": 2.64, "HSE06, relaxed": 2.4}, "barrier's_range_across_methods": {"eV": 0.32, "percent_of_their_mean": 13}, "zero-point_change_eV": -0.04, "rates": {"100 °C": {"prefactor_THz": 9.4, "log10_of_the_rate_per_second": {"r²SCAN": -18.4, "HSE06": -19.5, "DD-PBE0": -20.0, "HISS": -22.7, "HSE06, relaxed": -19.4}, "range_in_decades": 4.3, "H's_rate_over_D's": 1.2}, "250 °C": {"prefactor_THz": 8.3, "log10_of_the_rate_per_second": {"r²SCAN": -9.5, "HSE06": -10.2, "DD-PBE0": -10.6, "HISS": -12.5, "HSE06, relaxed": -10.2}, "range_in_decades": 3.0, "H's_rate_over_D's": 1.2}, "400 °C": {"prefactor_THz": 8.0, "log10_of_the_rate_per_second": {"r²SCAN": -4.5, "HSE06": -5.1, "DD-PBE0": -5.4, "HISS": -6.9, "HSE06, relaxed": -5.1}, "range_in_decades": 2.4, "H's_rate_over_D's": 1.2}}}]}], "note_on_the_runs": "A run of rough relaxations has up to four, with the time of all and the steps of the longest.", "run_times": ["rough r²SCAN relaxations of a search, in our DFT code, 9 runs (168 atoms): 370 to 679 s each on 8 vCPUs (AMD EPYC).", "rough r²SCAN bands, with their saddles and descents, in our DFT code, 23 runs (168 atoms): 511 to 1,691 s each on 8 vCPUs (AMD EPYC, Intel Xeon).", "r²SCAN saddle search and single point, in our DFT code, 3 runs (168 atoms): 289 to 351 s each on 8 vCPUs (AMD EPYC, Intel Xeon).", "single points in HSE06, DD-PBE0, HISS, with the search for lower states, in our DFT code, 6 runs (168 atoms): 38 to 56 s each on one H200.", "HSE06 saddle search and single point, in our DFT code, 3 runs (168 atoms): 34 to 49 s each on one H200.", "r²SCAN relaxation and single point, in our DFT code, 3 runs (168 atoms): 158 to 232 s each on 8 vCPUs (AMD EPYC).", "HSE06 relaxation and single point, in our DFT code, 3 runs (168 atoms): 28 to 33 s each on one H200.", "the whole cell's rough r²SCAN force constants, by finite differences, in our DFT code, 4 runs (168 atoms): 174 to 241 s each on one H200."]}